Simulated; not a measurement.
{"material": "amorphous Si₉₅Sc₅ oxide", "family": "silicate, aluminate and oxynitride glasses", "design": {"Al": 0, "Mg": 0, "Sr": 0, "La": 0, "Y": 0, "Sc": 5, "Ta": 0, "Ti": 0, "nitrogen": 0}, "nominal_atomic_percent": {"Si": 31.93, "Sc": 1.68, "O": 66.39}, "method": "One small cell of this glass, which a learned potential quenched from the melt. r²SCAN in the DFT code relaxed the atoms without spin, in a cell whose volume the potential had set, and HSE06 was run on the result. A gap lies between a cell's highest filled and lowest empty levels at Γ, so tail and defect states count. The formation energy is from the elements' crystals and O₂ and N₂ molecules, with no correction. The quench is many orders of magnitude faster than any real melt's, and the glass has no hydrogen or pores, so a deposited film may be denser or lighter. This composition may crystallise or unmix when it is really melted.", "check_against_measurements": "None of these values has been checked against measurements.", "atoms_in_the_cell": {"O": 53, "Sc": 2, "Si": 25}, "shows_crystalline_order": false, "formation_energy_ev_per_atom": -2.974, "r2scan_gap_ev": 4.507, "hse06_gap_ev": 5.987, "relaxation": {"converged": true, "steps": 10, "energy_change_ev": -0.082, "largest_force_left_ev_per_angstrom": 0.067}, "structure_from_the_learned_potential": {"cubic_cell_side_angstrom": 10.696, "positions_angstrom": {"O": [[3.356, 1.668, 9.049], [1.582, 10.176, 5.775], [0.148, 8.325, 10.444], [1.537, 3.157, 4.945], [10.664, 6.85, 1.943], [2.641, 7.739, 9.894], [3.108, 9.896, 3.726], [9.883, 5.722, 8.771], [8.766, 6.571, 0.176], [6.087, 8.314, 7.213], [1.907, 1.495, 0.691], [8.622, 7.206, 6.25], [2.16, 7.429, 3.306], [7.677, 4.421, 9.337], [9.083, 8.875, 1.538], [1.799, 10.258, 9.656], [2.95, 2.081, 3.016], [4.946, 2.583, 0.145], [0.672, 5.294, 3.845], [0.57, 3.037, 2.508], [9.531, 3.531, 4.574], [4.213, 3.768, 4.673], [4.404, 8.14, 2.281], [5.446, 0.261, 9.619], [10.633, 3.641, 7.366], [10.591, 7.699, 4.494], [6.745, 9.889, 0.887], [7.753, 1.661, 4.9], [5.267, 5.984, 3.641], [7.458, 6.892, 8.644], [7.746, 9.7, 9.094], [6.9, 4.067, 4.329], [4.76, 6.279, 8.214], [5.3, 3.798, 2.286], [4.285, 9.863, 6.131], [10.452, 0.939, 7.033], [10.32, 8.911, 6.859], [9.643, 10.471, 4.922], [4.643, 5.271, 0.109], [2.818, 3.886, 1.202], [7.742, 3.596, 6.714], [6.038, 2.502, 8.456], [1.789, 5.059, 8.604], [0.699, 1.919, 9.199], [2.123, 9.207, 1.352], [7.158, 10.009, 5.857], [5.603, 8.294, 4.601], [6.97, 7.767, 2.501], [0.436, 6.244, 6.63], [8.783, 2.183, 8.601], [7.613, 10.261, 3.272], [5.61, 8.341, 9.78], [3.384, 1.354, 5.407]], "Sc": [[3.294, 5.963, 9.504], [8.192, 8.713, 7.483]], "Si": [[8.017, 3.249, 5.145], [0.341, 3.737, 3.987], [9.836, 7.641, 0.812], [10.182, 7.399, 6.024], [6.427, 9.752, 10.011], [2.93, 8.699, 2.639], [1.704, 8.866, 10.496], [0.395, 5.141, 7.851], [5.7, 9.167, 5.902], [0.038, 10.356, 6.128], [3.071, 10.485, 5.226], [5.428, 4.397, 3.763], [8.071, 0.115, 4.695], [7.602, 9.199, 2.047], [8.444, 5.845, 9.449], [4.458, 3.924, 0.92], [4.951, 1.772, 9.456], [3.038, 2.652, 4.535], [2.003, 2.619, 1.82], [0.677, 6.815, 3.376], [5.55, 7.493, 3.215], [5.857, 7.341, 8.54], [7.519, 3.172, 8.276], [1.982, 1.158, 9.799], [10.322, 2.201, 8.049]]}}, "structure_relaxed_by_dft": {"cubic_cell_side_angstrom": 10.696, "positions_angstrom": {"O": [[3.373, 1.682, 9.079], [1.611, 10.191, 5.813], [0.156, 8.348, 10.427], [1.539, 3.179, 4.929], [10.696, 6.855, 1.889], [2.647, 7.731, 9.934], [3.128, 9.911, 3.754], [9.842, 5.75, 8.672], [8.792, 6.563, 0.127], [6.11, 8.367, 7.244], [1.917, 1.465, 0.709], [8.584, 7.179, 6.284], [2.104, 7.485, 3.372], [7.66, 4.43, 9.304], [9.066, 8.845, 1.51], [1.833, 10.254, 9.654], [2.951, 2.083, 3.021], [4.981, 2.597, 0.158], [0.669, 5.294, 3.799], [0.572, 3.024, 2.499], [9.543, 3.544, 4.579], [4.217, 3.771, 4.66], [4.367, 8.099, 2.323], [5.457, 0.265, 9.639], [10.611, 3.601, 7.366], [10.466, 7.656, 4.448], [6.718, 9.895, 0.926], [7.796, 1.643, 4.876], [5.286, 6.003, 3.736], [7.427, 6.916, 8.665], [7.76, 9.692, 9.141], [6.903, 4.028, 4.312], [4.74, 6.326, 8.156], [5.293, 3.883, 2.262], [4.321, 9.914, 6.158], [10.428, 0.883, 7.089], [10.321, 8.867, 6.836], [9.698, 10.479, 4.923], [4.601, 5.264, 0.031], [2.813, 3.868, 1.181], [7.768, 3.561, 6.705], [6.048, 2.497, 8.456], [1.744, 5.076, 8.577], [0.724, 1.932, 9.213], [2.116, 9.215, 1.373], [7.207, 10.023, 5.885], [5.62, 8.363, 4.605], [6.943, 7.749, 2.493], [0.406, 6.176, 6.534], [8.783, 2.174, 8.634], [7.658, 10.209, 3.293], [5.585, 8.356, 9.795], [3.386, 1.387, 5.425]], "Sc": [[3.27, 5.978, 9.435], [8.211, 8.702, 7.53]], "Si": [[8.032, 3.23, 5.134], [0.343, 3.739, 3.964], [9.844, 7.639, 0.773], [10.129, 7.347, 5.993], [6.425, 9.745, 10.042], [2.91, 8.705, 2.674], [1.72, 8.867, 10.508], [0.373, 5.12, 7.801], [5.735, 9.202, 5.921], [0.057, 10.322, 6.157], [3.099, 10.511, 5.251], [5.43, 4.402, 3.764], [8.123, 0.094, 4.7], [7.597, 9.169, 2.05], [8.434, 5.848, 9.408], [4.446, 3.949, 0.888], [4.968, 1.78, 9.477], [3.036, 2.67, 4.526], [2.009, 2.614, 1.818], [0.638, 6.823, 3.357], [5.543, 7.497, 3.249], [5.831, 7.367, 8.544], [7.528, 3.159, 8.273], [2.003, 1.155, 9.817], [10.319, 2.173, 8.08]]}}, "run_times": ["a learned potential's quench at 7 K/ps in LAMMPS, 4 melts to a run, 4 runs (399 to 401 atoms): 3,513 to 3,646 s each on 4 vCPUs (AMD EPYC).", "a learned potential's quench of 6 small cells in LAMMPS (80 atoms): 211 s on 4 vCPUs (AMD EPYC).", "r²SCAN relaxation, 6 runs (80 atoms): 40 to 114 s each on 16 vCPUs (AMD EPYC, Intel Xeon).", "r²SCAN single point, 6 runs (80 atoms): 6 to 16 s each on 16 vCPUs (Intel Xeon).", "HSE06 single point, 6 runs (80 atoms): 14 to 35 s each on 16 vCPUs (Intel Xeon)."]}